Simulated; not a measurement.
{"series": "Paramagnetic pairs with Al on a site of Si in β-Si₃N₄, at the charge +1", "what_changes": "its partner (a small v is a vacancy)", "about": "These values are gathered from the members' own records, and the series may have further members that aren't given here. A pair of members is compared in the methods that have both. The methods disagree on it if two put it in opposite orders, each by more than any stated margin, and it's otherwise too close to tell if one is within that margin. Signs are counted likewise. A percentage is null where the mean size is within the margin. Agreement between methods doesn't show that they're right.", "quantities": [{"quantity": "the principal hyperfine coupling of ¹⁴N, for the shell and along the axis where it's largest in HSE06, in MHz", "methods_and_checks": ["These are calculated by DFT in VASP, in HSE06, a dielectric-dependent PBE0, r²SCAN and PBEsol, all at HSE06's static structure, with no spin–orbit coupling. Even in the hybrids, a small isotropic part can be off by tens of per cent or more for that reason, as each record's tests on radicals show. Each cell has one k-point. For the same spin density a coupling goes as 1/S. Against measured couplings, HSE06's median error in size was 7% for nuclei other than transition-metal guests' own, which passed our check, and 39% for those, which missed it: d³ and d⁵ ions were too small, and the d⁷ and d⁸ ions of Co, Ni and Cu too large."], "members": [{"member": "C_N, S = 1/2", "note": "on site 1 of N's 2 kinds (3 Si at a mean 1.73 Å in the crystal)", "HSE06": 16.5, "DD-PBE0": 16.5, "r²SCAN": 18.2, "PBEsol": 14.9}, {"member": "O_i, S = 1", "HSE06": 44.7, "DD-PBE0": 44.7, "r²SCAN": 46.2, "PBEsol": 25.5}, {"member": "Si_N, S = 1/2", "note": "on site 1 of N's 2 kinds (3 Si at a mean 1.73 Å in the crystal); never the lowest charge", "HSE06": 36.5, "DD-PBE0": 36.6, "r²SCAN": 39.9, "PBEsol": 32.2}, {"member": "v_N, S = 1/2", "note": "on site 1 of N's 2 kinds (3 Si at a mean 1.73 Å in the crystal); never the lowest charge", "HSE06": 23.8, "DD-PBE0": 23.8, "r²SCAN": 25.5, "PBEsol": 21.8}], "agreement": {"margin": 1.0, "all methods": {"on_each_member's_sign": {"agree": 4, "disagree": 0}, "on_each_pair's_order": {"agree": 5, "disagree": 1}}, "DD-PBE0 against HSE06": {"on_each_member's_sign": {"agree": 4, "disagree": 0}, "on_each_pair's_order": {"agree": 6, "disagree": 0}, "mean_difference": 0.025, "mean_absolute_difference_as_percent_of_the_mean_size": 0.1, "mean_absolute_difference_in_changes_between_members_as_percent_of_their_mean_size": 0.3}, "r²SCAN against HSE06": {"on_each_member's_sign": {"agree": 4, "disagree": 0}, "on_each_pair's_order": {"agree": 6, "disagree": 0}, "mean_difference": 2.07, "mean_absolute_difference_as_percent_of_the_mean_size": 6.8, "mean_absolute_difference_in_changes_between_members_as_percent_of_their_mean_size": 5.9}, "PBEsol against HSE06": {"on_each_member's_sign": {"agree": 4, "disagree": 0}, "on_each_pair's_order": {"agree": 5, "disagree": 1}, "mean_difference": -6.78, "mean_absolute_difference_as_percent_of_the_mean_size": 22.3, "mean_absolute_difference_in_changes_between_members_as_percent_of_their_mean_size": 56.6}}}, {"quantity": "the principal hyperfine coupling of ²⁹Si, for the shell and along the axis where it's largest in HSE06, in MHz", "methods_and_checks": ["These are calculated by DFT in VASP, in HSE06, a dielectric-dependent PBE0, r²SCAN and PBEsol, all at HSE06's static structure, with no spin–orbit coupling. Even in the hybrids, a small isotropic part can be off by tens of per cent or more for that reason, as each record's tests on radicals show. Each cell has one k-point. For the same spin density a coupling goes as 1/S. Against measured couplings, HSE06's median error in size was 7% for nuclei other than transition-metal guests' own, which passed our check, and 39% for those, which missed it: d³ and d⁵ ions were too small, and the d⁷ and d⁸ ions of Co, Ni and Cu too large."], "members": [{"member": "C_N, S = 1/2", "note": "on site 1 of N's 2 kinds (3 Si at a mean 1.73 Å in the crystal)", "HSE06": -36.4, "DD-PBE0": -36.7, "r²SCAN": -39.2, "PBEsol": -36.0}, {"member": "O_i, S = 1", "HSE06": 12.1, "DD-PBE0": 12.1, "r²SCAN": 11.0, "PBEsol": 7.79}, {"member": "Si_N, S = 1/2", "note": "on site 1 of N's 2 kinds (3 Si at a mean 1.73 Å in the crystal); never the lowest charge", "HSE06": -407.0, "DD-PBE0": -407.0, "r²SCAN": -433.0, "PBEsol": -367.0}, {"member": "v_N, S = 1/2", "note": "on site 1 of N's 2 kinds (3 Si at a mean 1.73 Å in the crystal); never the lowest charge", "HSE06": -183.0, "DD-PBE0": -182.0, "r²SCAN": -208.0, "PBEsol": -192.0}], "agreement": {"margin": 1.0, "all methods": {"on_each_member's_sign": {"agree": 4, "disagree": 0}, "on_each_pair's_order": {"agree": 6, "disagree": 0}}, "DD-PBE0 against HSE06": {"on_each_member's_sign": {"agree": 4, "disagree": 0}, "on_each_pair's_order": {"agree": 6, "disagree": 0}, "mean_difference": 0.175, "mean_absolute_difference_as_percent_of_the_mean_size": 0.2, "mean_absolute_difference_in_changes_between_members_as_percent_of_their_mean_size": 0.3}, "r²SCAN against HSE06": {"on_each_member's_sign": {"agree": 4, "disagree": 0}, "on_each_pair's_order": {"agree": 6, "disagree": 0}, "mean_difference": -13.7, "mean_absolute_difference_as_percent_of_the_mean_size": 8.6, "mean_absolute_difference_in_changes_between_members_as_percent_of_their_mean_size": 6.9}, "PBEsol against HSE06": {"on_each_member's_sign": {"agree": 4, "disagree": 0}, "on_each_pair's_order": {"agree": 6, "disagree": 0}, "mean_difference": 6.77, "mean_absolute_difference_as_percent_of_the_mean_size": 8.4, "mean_absolute_difference_in_changes_between_members_as_percent_of_their_mean_size": 10.8}}}]}